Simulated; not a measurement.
{"material": "P6₃/mmc Tl(0001) on Pnma SnS(100)", "family": "metals on semiconductors and insulators", "design": {"substrate": "SnS", "film": "Tl", "fit": 1}, "method": "One abrupt interface between two stoichiometric slabs in vacuum, at 0 K, with the film strained to the substrate. Indices are on the axes of each space group's standard setting. Each crystal was relaxed beforehand in r²SCAN+rVV10 in VASP. The learned potential PET-MAD ranked its faces and endings, and with D3 chose the arrangement, and but for magnetic metals and some other magnets set the film's thinning and inner displacements and each slab's far face, which DFT holds as they are. r²SCAN+rVV10 in our DFT code (PAW, 480 eV, dipole correction) relaxed up to 6 Å on each side of the interface, and the same atoms of each slab alone, for up to three pairs of endings. The values are those of the pair with the highest work of separation less the cost of its two cuts, which is the potential's less what the bare slabs gain in DFT. Band edges are those of the unstrained bulk crystals in HSE06, plus any spin–orbit shift from r²SCAN in VASP, lined up by the atoms' potentials in each slab's middle, and followed to the interface along any field there.", "check_against_measurements": {"summary": "The barriers were compared with published measurements on 249 pairs, whatever face was measured and with a pair's two barriers related by its measured gap, and were 0.45 eV off for electrons and 0.53 for holes (root mean square), with the largest misses on wide gaps. Their differences between two substrates under one metal beat predicting none, though for electrons only narrowly without the gaps of over 5 eV, but those between two metals on one substrate didn't: they were 0.44 eV off against 0.38, though 70% of those measured at 0.2 eV or more had the right sign. The works were compared with those of 62 pairs, mostly from liquid drops on ceramics or glass and then raised by 28% (the median by which the solid metals' calculated surface energies exceed their liquids' measured surface tensions), and were 0.76 J/m² too high on average, most of all on nitrides, SiC and diamond, and their differences were worse than predicting none (1.04 against 0.54 J/m²). The dipole is unchecked. Where two metals' barriers were calculated to differ by 0.65 eV or more, the measured difference was typically a third of that, so a ranking of metals is the calculation's, and may not hold in real contacts. The 25 electron barriers that were calculated at 0.6 eV or less, with 1.5 eV or more for holes, were 0.5 eV too low on average. About a fifth of the library was added after this comparison: most of its magnets, ordered alloys and semimetals, every crystal of over 24 atoms, and those with Pr, Nd or a noble gas. Eleven electron barriers with those metals, seven of them Cr's, were then 0.77 eV off, or 0.43 without Cr on BN, which was 2.2 eV too low. Three more were stopped unfinished.", "properties": {"electron barrier": {"bar": "missed, with an error in a change of substrate of 0.63 eV, against a bar of 0.40 and 1.31 for predicting no change", "least_change_taken_as_resolved": "0.65 eV"}, "hole barrier": {"bar": "missed, with an error in a change of substrate of 0.80 eV, against a bar of 0.40 and 1.71 for predicting no change", "least_change_taken_as_resolved": "0.8 eV"}}, "failed": {"a barrier's change between two metals on one substrate": "an error of 0.44 eV, against a bar of 0.40 and 0.38 for predicting no change", "work of separation": "an error in a change of 1.04 J/m², against a bar of 0.45 and 0.54 for predicting no change"}}, "known_limit": "Against measurements of liquid metals on crystals with a gap, this method's works of separation did worse than predicting no change. They are those of ideal, clean faces, and can be many times the measured ones, above all on diamond, SiC and nitrides.", "warnings": ["Nothing tests how far the two crystals would react in time, or whether this interface could be grown. Other faces, endings or oxygen contents can give very different values."], "caution": "Some of these results are doubtful; see the notes after them.", "substrate": {"formula": "SnS", "space_group": "Pnma", "lattice_lengths_A": [11.164, 3.962, 4.426], "face": "(100)", "cells_in_the_ending": 1, "outer_planes_before_relaxing": "Sn, S at 0.3 Å, S at 2.6 Å, Sn at 2.9 Å", "on_the_relaxed_bare_face": "each element's outermost atom lies at a depth of 0.0 Å for Sn and 0.4 Å for S", "hse06_gap_eV": 1.23, "r2scan_rvv10_gap_without_spin_orbit_coupling_eV": 1.05, "spin_orbit_coupling_included": true, "bare_ionisation_energy_eV": 4.74, "bare_electron_affinity_eV": 3.51}, "film": {"formula": "Tl", "space_group": "P6_3/mmc", "lattice_lengths_A": [3.499, 3.499, 5.533], "face": "(0001)", "cells_in_the_ending": 1, "outer_planes_before_relaxing": "Tl, Tl at 2.8 Å", "note": "The lattice lengths are the unstrained crystal's, and the bare levels the strained film's.", "bare_work_function_eV": 3.71}, "fit": "7 cells of Tl(0001) on 4 of SnS(100), with [1-540] along [001], in 70.1 Å² and 99 atoms; the film is strained by −1.1% and −4.4% in the plane and +3.3% along its normal", "values": {"electron_barrier_eV": 0.25, "hole_barrier_eV": 0.98, "work_of_separation_J_per_m2": 0.51, "shortest_distance_across_A": 3.32, "interface_dipole_eV": -0.05}, "standard_errors": {}, "definitions": {"electron_barrier_eV": "The substrate's conduction edge less the Fermi level.", "hole_barrier_eV": "The Fermi level less the substrate's valence edge.", "work_of_separation_J_per_m2": "The energy to part the interface into two relaxed slabs, with the film still strained.", "shortest_distance_across_A": "The shortest distance between an atom of the substrate and one of the film.", "interface_dipole_eV": "How far joining raises the film's levels against the substrate's, from where a common vacuum level puts them."}, "search": ["the learned potential PET-MAD, with D3's dispersion, relaxed 32 placings, and has a work of separation of 0.56 J/m² for this one", "SnS ends, before relaxing and in one cell of its face, in Sn, S at 0.3 Å, S at 2.6 Å, Sn at 2.9 Å", "Tl ends, before relaxing and in one cell of its face, in Tl, Tl at 2.8 Å"], "other_endings": [], "bonding": "shortest distance across 3.32 Å (Tl–Sn, the film's atom first); contacts within 1.17 times their covalent radii and 0.7 Å of both atoms' shortest: Tl–Sn 1.4 per nm² at 3.32 Å", "structure": {"cell_A": [[0.0, 8.852, 0.0], [-7.924, -4.426, 0.0], [0.0, 0.0, 48.0]], "symbols": "Sn S S Sn Sn S S Sn Sn S S Sn Sn S S Sn Sn S S Sn Sn S S Sn Sn S S Sn Sn S S Sn Sn S S Sn Sn S S Sn Sn S S Sn Sn S S Sn Sn S S Sn Sn S S Sn Sn S S Sn Sn S S Sn Tl Tl Tl Tl Tl Tl Tl Tl Tl Tl Tl Tl Tl Tl Tl Tl Tl Tl Tl Tl Tl Tl Tl Tl Tl Tl Tl Tl Tl Tl Tl Tl Tl Tl Tl", "substrate_atoms": 64, "positions_from_the_learned_potential_A": [[-1.0, 3.97, 6.85], [-2.98, 2.23, 7.21], [-1.0, 4.43, 9.41], [-2.98, 1.74, 9.76], [-0.99, 2.77, 12.46], [-2.97, 0.07, 12.81], [-0.99, 2.28, 15.05], [-2.97, 0.56, 15.4], [-0.99, 3.87, 18.04], [-2.97, 2.14, 18.39], [-0.99, 4.36, 20.63], [-2.97, 1.66, 20.98], [-0.99, 2.7, 23.66], [-2.97, 0.02, 23.99], [-0.98, 2.24, 26.27], [-2.95, 0.47, 26.56], [-1.0, -0.46, 6.85], [-2.98, 6.66, 7.21], [-1.0, 0.01, 9.41], [-2.98, 6.16, 9.76], [-0.99, 7.2, 12.46], [-2.97, 4.5, 12.81], [-0.99, 6.71, 15.05], [-2.97, 4.98, 15.4], [-0.99, 8.3, 18.04], [-2.97, 6.57, 18.39], [-0.99, -0.07, 20.63], [-2.97, 6.08, 20.98], [-0.98, 7.14, 23.65], [-2.97, 4.44, 23.99], [-0.99, 6.67, 26.28], [-2.97, 4.9, 26.55], [-4.96, -0.46, 6.85], [-6.94, -2.19, 7.21], [-4.96, 0.01, 9.41], [-6.94, -2.69, 9.76], [-4.95, -1.66, 12.46], [-6.93, 4.5, 12.81], [-4.95, -2.14, 15.05], [-6.93, -3.87, 15.4], [-4.95, -0.56, 18.04], [-6.93, -2.28, 18.39], [-4.95, -0.07, 20.63], [-6.93, -2.77, 20.98], [-4.94, -1.72, 23.65], [-6.93, 4.45, 24.0], [-4.95, -2.18, 26.28], [-6.92, 4.91, 26.57], [-4.96, 3.97, 6.85], [-6.94, 2.23, 7.21], [-4.96, 4.43, 9.41], [-6.94, 1.74, 9.76], [-4.95, 2.77, 12.46], [-6.93, 0.07, 12.81], [-4.95, 2.28, 15.05], [-6.93, 0.56, 15.4], [-4.95, 3.87, 18.04], [-6.93, 2.14, 18.39], [-4.95, 4.36, 20.63], [-6.93, 1.66, 20.98], [-4.95, 2.71, 23.65], [-6.93, 0.02, 23.99], [-4.95, 2.23, 26.26], [-6.93, 0.46, 26.55], [-6.89, -0.17, 41.15], [-5.03, -0.77, 38.3], [-6.89, -0.17, 35.44], [-5.1, -0.62, 32.63], [-6.91, -0.15, 29.76], [-1.23, 6.78, 41.15], [-7.29, 1.76, 38.3], [-1.23, 6.78, 35.44], [-7.35, 1.94, 32.53], [-1.2, 6.84, 29.56], [-5.76, 2.99, 41.15], [-3.89, 2.39, 38.3], [-5.76, 2.99, 35.44], [-3.99, 2.58, 32.55], [-5.71, 3.02, 29.45], [-3.5, 0.46, 41.15], [-1.63, -0.14, 38.3], [-3.5, 0.46, 35.44], [-1.7, 0.03, 32.6], [-3.51, 0.46, 29.78], [-0.1, 1.09, 41.15], [-6.16, 4.92, 38.3], [-0.1, 1.09, 35.44], [-6.22, 5.09, 32.54], [-0.1, 1.14, 29.73], [-4.63, 6.15, 41.15], [-2.76, 5.55, 38.3], [-4.63, 6.15, 35.44], [-2.81, 5.72, 32.52], [-4.63, 6.23, 29.63], [-2.36, 3.62, 41.15], [-0.5, 3.02, 38.3], [-2.37, 3.62, 35.44], [-0.59, 3.19, 32.62], [-2.35, 3.63, 29.59]], "relaxed_positions_A": [[-1.0, 3.97, 6.85], [-2.98, 2.23, 7.21], [-1.0, 4.43, 9.41], [-2.98, 1.74, 9.76], [-0.99, 2.77, 12.46], [-2.97, 0.07, 12.81], [-0.99, 2.28, 15.05], [-2.97, 0.56, 15.4], [-0.99, 3.87, 18.04], [-2.97, 2.14, 18.39], [-0.99, 4.36, 20.63], [-2.97, 1.66, 20.98], [-0.99, 2.77, 23.64], [-2.97, 0.07, 24.0], [-0.98, 2.31, 26.24], [-2.96, 0.58, 26.58], [-1.0, -0.46, 6.85], [-2.98, 6.66, 7.21], [-1.0, 0.01, 9.41], [-2.98, 6.16, 9.76], [-0.99, 7.2, 12.46], [-2.97, 4.5, 12.81], [-0.99, 6.71, 15.05], [-2.97, 4.98, 15.4], [-0.99, 8.3, 18.04], [-2.97, 6.57, 18.39], [-0.99, -0.07, 20.63], [-2.97, 6.08, 20.98], [-0.99, 7.2, 23.65], [-2.97, 4.49, 23.97], [-0.99, 6.72, 26.26], [-2.97, 4.96, 26.55], [-4.96, -0.46, 6.85], [-6.94, -2.19, 7.21], [-4.96, 0.01, 9.41], [-6.94, -2.69, 9.76], [-4.95, -1.66, 12.46], [-6.93, 4.5, 12.81], [-4.95, -2.14, 15.05], [-6.93, -3.87, 15.4], [-4.95, -0.56, 18.04], [-6.93, -2.28, 18.39], [-4.95, -0.07, 20.63], [-6.93, -2.77, 20.98], [-4.95, -1.65, 23.65], [-6.94, 4.49, 23.98], [-4.94, -2.13, 26.25], [-6.92, 4.98, 26.57], [-4.96, 3.97, 6.85], [-6.94, 2.23, 7.21], [-4.96, 4.43, 9.41], [-6.94, 1.74, 9.76], [-4.95, 2.77, 12.46], [-6.93, 0.07, 12.81], [-4.95, 2.28, 15.05], [-6.93, 0.56, 15.4], [-4.95, 3.87, 18.04], [-6.93, 2.14, 18.39], [-4.95, 4.36, 20.63], [-6.93, 1.66, 20.98], [-4.96, 2.77, 23.64], [-6.93, 0.07, 24.0], [-4.96, 2.31, 26.25], [-6.93, 0.55, 26.57], [-6.77, -0.34, 41.1], [-4.91, -0.94, 38.25], [-6.78, -0.35, 35.39], [-5.08, -0.53, 32.63], [-6.95, -0.24, 29.82], [-1.11, 6.61, 41.1], [-7.17, 1.58, 38.25], [-1.12, 6.61, 35.39], [-7.34, 2.04, 32.55], [-1.27, 6.76, 29.61], [-5.64, 2.82, 41.1], [-3.77, 2.22, 38.25], [-5.64, 2.82, 35.39], [-3.97, 2.67, 32.55], [-5.77, 2.94, 29.59], [-3.38, 0.29, 41.1], [-1.51, -0.31, 38.25], [-3.38, 0.29, 35.39], [-1.67, 0.12, 32.58], [-3.57, 0.4, 29.84], [0.02, 0.92, 41.1], [-6.04, 4.75, 38.25], [0.02, 0.92, 35.39], [-6.19, 5.19, 32.52], [-0.18, 1.06, 29.73], [-4.51, 5.98, 41.1], [-2.64, 5.38, 38.25], [-4.51, 5.98, 35.39], [-2.8, 5.82, 32.53], [-4.7, 6.14, 29.63], [-2.25, 3.45, 41.1], [-0.38, 2.85, 38.25], [-2.25, 3.45, 35.39], [-0.57, 3.27, 32.61], [-2.4, 3.57, 29.69]], "largest_force_eV_per_A": 0.032}, "notes_on_the_results": {"warnings": ["In the joined cell, through much of the slab of Tl, some distances between neighbours have changed by about 0.4 Å beyond any strain, so it may no longer have the structure that is named."]}, "run_times": ["structure search with the learned potential PET-MAD and D3 (99 atoms): 94 s on 16 vCPUs (Intel Xeon).", "r²SCAN+rVV10 potentials and edges of a bulk crystal in our DFT code (8 atoms): 8 s on 16 vCPUs (Intel Xeon).", "HSE06 band edges of a bulk crystal in our DFT code (8 atoms): 20 s on 16 vCPUs (Intel Xeon).", "r²SCAN+rVV10 relaxation of a slab in our DFT code, 3 runs (35 to 99 atoms): 61 to 247 s each on 16 vCPUs (Intel Xeon).", "r²SCAN+rVV10 single point of a slab in our DFT code, 3 runs (35 to 99 atoms): 28 to 323 s each on 16 vCPUs (Intel Xeon)."]}